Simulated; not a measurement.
{"material": "amorphous Si₆₄Y₃₀Ti₆ oxide", "family": "silicate, aluminate and oxynitride glasses", "design": {"Al": 0, "Mg": 0, "Sr": 0, "La": 0, "Y": 30, "Sc": 0, "Ta": 0, "Ti": 6, "nitrogen": 0}, "nominal_atomic_percent": {"Si": 22.46, "Y": 10.53, "Ti": 2.1, "O": 64.91}, "method": "One small cell of this glass, which a learned potential quenched from the melt. r²SCAN in the DFT code relaxed the atoms without spin, in a cell whose volume the potential had set, and HSE06 was run on the result. A gap lies between a cell's highest filled and lowest empty levels at Γ, so tail and defect states count. The formation energy is from the elements' crystals and O₂ and N₂ molecules, with no correction. The quench is many orders of magnitude faster than any real melt's, and the glass has no hydrogen or pores, so a deposited film may be denser or lighter. This composition may crystallise or unmix when it is really melted.", "check_against_measurements": "None of these values has been checked against measurements.", "atoms_in_the_cell": {"O": 52, "Si": 18, "Ti": 2, "Y": 8}, "shows_crystalline_order": false, "formation_energy_ev_per_atom": -3.165, "r2scan_gap_ev": 3.42, "hse06_gap_ev": 4.755, "relaxation": {"converged": true, "steps": 6, "energy_change_ev": -0.129, "largest_force_left_ev_per_angstrom": 0.046}, "structure_from_the_learned_potential": {"cubic_cell_side_angstrom": 10.409, "positions_angstrom": {"O": [[8.019, 2.863, 1.367], [6.065, 6.388, 8.548], [9.293, 9.524, 5.477], [7.281, 7.902, 6.731], [1.642, 6.422, 6.389], [4.942, 7.306, 6.231], [10.201, 4.584, 4.952], [8.565, 5.219, 9.356], [3.257, 4.913, 7.601], [2.841, 0.492, 6.199], [6.149, 1.703, 5.71], [2.445, 5.373, 4.114], [5.827, 4.394, 5.688], [8.167, 5.462, 6.414], [9.435, 7.047, 4.468], [1.395, 2.283, 4.953], [5.068, 7.54, 0.842], [6.833, 8.454, 3.923], [8.571, 2.915, 6.363], [3.082, 9.967, 1.005], [4.947, 2.996, 8.101], [3.918, 2.682, 4.855], [10.38, 4.377, 7.541], [9.527, 1.922, 9.686], [8.461, 8.587, 9.199], [3.691, 8.449, 3.012], [6.579, 5.036, 1.309], [2.888, 6.326, 1.722], [7.844, 0.202, 7.348], [10.186, 10.017, 0.215], [2.022, 3.827, 1.925], [0.505, 6.479, 8.938], [1.052, 0.474, 8.453], [2.356, 8.211, 8.239], [4.973, 6.374, 3.435], [5.503, 8.985, 8.367], [7.651, 0.414, 0.202], [7.063, 2.505, 9.207], [0.365, 5.712, 2.574], [3.17, 3.623, 10.013], [10.312, 8.023, 6.95], [1.428, 1.789, 0.36], [2.374, 2.556, 7.735], [6.278, 3.203, 3.413], [8.249, 4.976, 3.264], [8.038, 8.53, 1.283], [8.072, 0.515, 3.226], [0.564, 4.225, 10.17], [3.061, 0.53, 3.561], [1.314, 8.489, 4.627], [5.352, 10.363, 2.331], [3.721, 0.466, 8.645]], "Si": [[8.048, 2.02, 10.365], [5.546, 3.009, 4.909], [3.768, 10.015, 2.436], [8.641, 9.508, 0.122], [1.215, 7.246, 7.698], [1.968, 5.294, 2.589], [4.277, 7.093, 2.188], [7.23, 3.974, 2.301], [1.78, 3.372, 0.4], [0.389, 0.938, 9.886], [10.297, 8.268, 5.234], [2.472, 0.912, 7.742], [10.143, 5.056, 9.058], [9.696, 5.595, 3.748], [2.751, 1.46, 4.83], [9.278, 4.331, 6.309], [5.84, 7.649, 7.526], [3.503, 3.591, 8.426]], "Ti": [[8.578, 8.994, 7.338], [7.032, 9.63, 2.651]], "Y": [[1.962, 4.207, 5.944], [5.844, 0.972, 7.951], [8.278, 1.085, 5.278], [7.105, 6.668, 0.09], [6.689, 6.472, 4.848], [3.14, 7.346, 5.002], [3.719, 8.893, 9.719], [6.74, 4.319, 7.833]]}}, "structure_relaxed_by_dft": {"cubic_cell_side_angstrom": 10.409, "positions_angstrom": {"O": [[7.992, 2.854, 1.371], [6.083, 6.372, 8.54], [9.245, 9.504, 5.46], [7.256, 7.942, 6.743], [1.647, 6.413, 6.399], [4.936, 7.293, 6.258], [10.188, 4.604, 4.959], [8.576, 5.18, 9.384], [3.288, 4.915, 7.597], [2.84, 0.501, 6.21], [6.165, 1.692, 5.716], [2.461, 5.359, 4.123], [5.846, 4.387, 5.706], [8.157, 5.508, 6.439], [9.4, 7.054, 4.44], [1.399, 2.283, 4.95], [5.078, 7.55, 0.863], [6.807, 8.426, 3.827], [8.526, 2.97, 6.364], [3.013, 9.896, 1.044], [4.959, 2.963, 8.053], [3.923, 2.682, 4.886], [10.378, 4.385, 7.528], [9.532, 1.941, 9.719], [8.512, 8.618, 9.168], [3.745, 8.447, 3.06], [6.557, 5.031, 1.313], [2.895, 6.355, 1.739], [7.867, 0.222, 7.333], [10.219, 10.026, 0.213], [2.06, 3.839, 1.91], [0.485, 6.485, 8.935], [1.035, 0.499, 8.445], [2.31, 8.233, 8.234], [4.966, 6.319, 3.45], [5.505, 8.967, 8.42], [7.686, 0.398, 0.238], [7.052, 2.467, 9.217], [0.379, 5.703, 2.582], [3.222, 3.635, 9.995], [10.3, 8.018, 6.923], [1.475, 1.8, 0.334], [2.388, 2.565, 7.728], [6.296, 3.203, 3.432], [8.25, 4.977, 3.247], [8.062, 8.509, 1.25], [7.998, 0.512, 3.247], [0.61, 4.222, 10.137], [3.061, 0.524, 3.571], [1.285, 8.488, 4.613], [5.327, 10.371, 2.259], [3.707, 0.458, 8.666]], "Si": [[8.046, 2.007, 10.381], [5.551, 3.006, 4.925], [3.758, 10.002, 2.443], [8.683, 9.498, 0.118], [1.191, 7.246, 7.695], [1.987, 5.302, 2.59], [4.301, 7.097, 2.216], [7.21, 3.967, 2.299], [1.835, 3.381, 0.379], [0.4, 0.959, 9.891], [10.271, 8.26, 5.217], [2.469, 0.923, 7.749], [10.15, 5.048, 9.053], [9.691, 5.597, 3.744], [2.753, 1.464, 4.836], [9.262, 4.371, 6.31], [5.832, 7.65, 7.55], [3.528, 3.59, 8.403]], "Ti": [[8.576, 9.017, 7.311], [7.003, 9.636, 2.599]], "Y": [[1.97, 4.198, 5.964], [5.827, 0.951, 7.961], [8.29, 1.108, 5.258], [7.111, 6.67, 0.102], [6.667, 6.499, 4.847], [3.108, 7.347, 5.009], [3.672, 8.869, 9.749], [6.762, 4.298, 7.822]]}}, "run_times": ["a learned potential's quench at 7 K/ps in LAMMPS, 4 melts to a run, 4 runs (399 to 402 atoms): 3,586 to 3,681 s each on 4 vCPUs (AMD EPYC).", "a learned potential's quench of 6 small cells in LAMMPS (80 atoms): 283 s on 4 vCPUs (AMD EPYC).", "r²SCAN relaxation, 6 runs (80 to 82 atoms): 28 to 58 s each on 16 vCPUs (AMD EPYC, Intel Xeon).", "r²SCAN single point, 6 runs (80 to 82 atoms): 9 to 13 s each on 16 vCPUs (AMD EPYC, Intel Xeon).", "HSE06 single point, 6 runs (80 to 82 atoms): 14 to 27 s each on 16 vCPUs (AMD EPYC, Intel Xeon)."]}